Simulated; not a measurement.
{"series": "Adsorption of the methylchlorosilanes on TiN(111), with a full layer of NH in the places of the next N, beyond DFT", "what_changes": "the number of Cl", "about": "These values are gathered from the members' own records, and the series may have further members that aren't given here. A pair of members is compared in the methods that have both. The methods disagree on it if two put it in opposite orders, each by more than any stated margin, and it's otherwise too close to tell if one is within that margin. Signs are counted likewise. A percentage is null where the mean size is within the margin. Agreement between methods doesn't show that they're right.", "quantities": [{"quantity": "adsorption energy, in eV", "methods_and_checks": ["Plane-wave PAW DFT, with one adsorbate in a periodic slab's cell. A learned potential proposed the poses, r²SCAN+rVV10 relaxed the best, and the other functionals took its lowest structure, which they relaxed again on metals and left as it was elsewhere, so another form may be lower in them. Each value is for the lowest structure found in which the adsorbate stays whole, counted from the clean slab and the free adsorbate, and is negative for binding. A member that reacted in every start, or in effect in its lowest structure, is missing. Reactions weren't searched for and no barrier was calculated, so a member with no remark on a lower product may be only metastable too. Members can also differ in their cell, as each one's coverage shows, and unlike surfaces in their slab's thickness and in how fully they're ended. The methods beyond DFT are single points on r²SCAN+rVV10's structures. The RPA takes the whole slab and PBEsol's orbitals, and rSE adds renormalised single excitations. A CCSD(T)-corrected value is RPA+rSE's on the slab, or failing that r²SCAN+rVV10's, plus CCSD(T)'s difference from it on a capped cluster."], "members": [{"member": "SiMe3Cl", "note": "1.1 per nm²; no bond to the surface; in r²SCAN+rVV10 its class is unchecked against measurements; in RPA its class is unchecked against measurements", "RPA": -0.38, "r²SCAN+rVV10": -0.48, "rev-vdW-DF2": -0.42, "vdW-DF2": -0.44}, {"member": "SiCl4", "note": "1.1 per nm²; no bond to the surface; in r²SCAN+rVV10 its class is unchecked against measurements; in RPA its class is unchecked against measurements", "RPA": -0.32, "r²SCAN+rVV10": -0.4, "rev-vdW-DF2": -0.35, "vdW-DF2": -0.4}], "agreement": {"margin": 0.05, "all methods": {"on_each_member's_sign": {"agree": 2, "disagree": 0}, "on_each_pair's_order": {"agree": 0, "disagree": 0, "too_close_to_tell": 1}}, "r²SCAN+rVV10 against RPA": {"on_each_member's_sign": {"agree": 2, "disagree": 0}, "on_each_pair's_order": {"agree": 1, "disagree": 0}, "mean_difference": -0.09, "mean_absolute_difference_as_percent_of_the_mean_size": 25.7, "mean_absolute_difference_in_changes_between_members_as_percent_of_their_mean_size": 33.3}, "rev-vdW-DF2 against RPA": {"on_each_member's_sign": {"agree": 2, "disagree": 0}, "on_each_pair's_order": {"agree": 1, "disagree": 0}, "mean_difference": -0.035, "mean_absolute_difference_as_percent_of_the_mean_size": 10.0, "mean_absolute_difference_in_changes_between_members_as_percent_of_their_mean_size": 16.7}, "vdW-DF2 against RPA": {"on_each_member's_sign": {"agree": 2, "disagree": 0}, "on_each_pair's_order": {"agree": 0, "disagree": 0, "too_close_to_tell": 1}, "mean_difference": -0.07, "mean_absolute_difference_as_percent_of_the_mean_size": 20.0, "mean_absolute_difference_in_changes_between_members_as_percent_of_their_mean_size": 33.3}}}]}